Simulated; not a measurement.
{"material": "P4/nmm NdOCl(001) on I-42d CaGeN₂(001)", "family": "junctions of semiconductors and insulators", "design": {"substrate": "CaGeN2", "film": "NdOCl", "fit": 1}, "method": "One abrupt interface between two stoichiometric slabs in vacuum, at 0 K, with the film strained to the substrate. Indices are on the axes of each space group's standard setting. Each crystal was relaxed beforehand in r²SCAN+rVV10 in VASP. The learned potential PET-MAD ranked its faces and endings, and with D3 chose the arrangement, and but for magnetic metals and some other magnets set the film's thinning and inner displacements and each slab's far face, which DFT holds as they are. r²SCAN+rVV10 in our DFT code (PAW, 480 eV, dipole correction) relaxed up to 6 Å on each side of the interface, and the same atoms of each slab alone, for up to three pairs of endings. The values are those of the pair with the highest work of separation less the cost of its two cuts, which is the potential's less what the bare slabs gain in DFT. Band edges are those of the unstrained bulk crystals in HSE06, plus any spin–orbit shift from r²SCAN in VASP, lined up by the atoms' potentials in each slab's middle, and followed to the interface along any field there.", "check_against_measurements": {"summary": "The valence offsets were compared with published measurements on 103 pairs, whatever face was measured, and the conduction offsets on 40, many of them derived from measured gaps. They were 0.91 and 0.93 eV off (root mean square). Half of the valence offsets were within 0.38 eV, but 19 missed by over 1 eV, and the worst by 3.9 eV. Sorted afterwards, those with a face that is said to be made neutral by a partly filled plane, or with a warning of a field, did no better than predicting no change, and those with a gap of over 6 eV were about 1.2 eV off. The work and the dipole are unchecked. About a fifth of the library was added after this comparison: most of its magnets, ordered alloys and semimetals, every crystal of over 24 atoms, and those with Pr, Nd or a noble gas.", "properties": {"valence offset": {"bar": "missed, with a mean error in a change of 0.92 eV, against a bar of 0.35 and 1.76 for predicting no change", "least_change_taken_as_resolved": "0.95 eV"}, "conduction offset": {"bar": "missed, with a mean error in a change of 0.70 eV, against a bar of 0.35 and 1.42 for predicting no change", "least_change_taken_as_resolved": "0.95 eV"}}}, "warnings": ["The 4f electrons of Nd are held in the core, as for a trivalent atom, by pslibrary's PAW files with an added f projector that was set by agreement with VASP.", "In real NdOCl, 4f levels can lie inside this gap, which may then be narrower by half an eV or more, and neither code has them.", "Nothing tests how far the two crystals would react in time, or whether this interface could be grown. Other faces, endings or oxygen contents can give very different values."], "caution": "Some of these results are doubtful; see the notes after them.", "substrate": {"formula": "CaGeN2", "space_group": "I-42d", "lattice_lengths_A": [5.435, 5.435, 7.067], "face": "(001)", "cells_in_the_ending": 1, "outer_planes_before_relaxing": "N, CaGe at 0.9 Å, N₂ at 1.8 Å, CaGe at 2.7 Å (the cut goes through a plane of N₂, and leaves it partly filled, with N)", "on_the_relaxed_bare_face": "each element's outermost atom lies at a depth of 0.0 Å for N, 0.4 Å for Ca and 0.7 Å for Ge", "hse06_gap_eV": 4.01, "r2scan_rvv10_gap_without_spin_orbit_coupling_eV": 3.28, "spin_orbit_coupling_included": true, "bare_ionisation_energy_eV": 5.28, "bare_electron_affinity_eV": 1.27}, "film": {"formula": "NdOCl", "space_group": "P4/nmm", "lattice_lengths_A": [4.031, 4.031, 6.765], "face": "(001)", "cells_in_the_ending": 1, "outer_planes_before_relaxing": "Cl, Nd at 1.3 Å, O₂ at 2.5 Å", "on_the_relaxed_bare_face": "each element's outermost atom lies at a depth of 0.0 Å for Cl, 1.5 Å for Nd and 2.7 Å for O", "note": "The lattice lengths are the unstrained crystal's, and the bare levels the strained film's.", "hse06_gap_eV": 5.94, "r2scan_rvv10_gap_without_spin_orbit_coupling_eV": 5.06, "spin_orbit_coupling_included": true, "bare_ionisation_energy_eV": 7.89, "bare_electron_affinity_eV": 1.95}, "fit": "2 cells of NdOCl(001) on 1 of CaGeN₂(001), with [1-10] along [010], in 29.5 Å² and 80 atoms; the film is strained by −4.7% and −4.7% in the plane and +5.8% along its normal", "values": {"valence_offset_eV": -1.86, "conduction_offset_eV": 0.07, "work_of_separation_J_per_m2": 0.52, "shortest_distance_across_A": 2.75, "interface_dipole_eV": 0.75, "alignment": "between types I and II, as the two conduction edges are nearly level"}, "standard_errors": {}, "definitions": {"valence_offset_eV": "The film's valence edge less the substrate's.", "conduction_offset_eV": "The film's conduction edge less the substrate's.", "work_of_separation_J_per_m2": "The energy to part the interface into two relaxed slabs, with the film still strained.", "shortest_distance_across_A": "The shortest distance between an atom of the substrate and one of the film.", "interface_dipole_eV": "How far joining raises the film's levels against the substrate's, from where a common vacuum level puts them."}, "search": ["the learned potential PET-MAD, with D3's dispersion, relaxed 32 placings, and has a work of separation of 0.61 J/m² for this one", "CaGeN₂ ends, before relaxing and in one cell of its face, in N, CaGe at 0.9 Å, N₂ at 1.8 Å, CaGe at 2.7 Å (the cut goes through a plane of N₂, and leaves it partly filled, with N)", "NdOCl ends, before relaxing and in one cell of its face, in Cl, Nd at 1.3 Å, O₂ at 2.5 Å", "the potential has no spin, and was given La in place of Nd"], "other_endings": [], "bonding": "shortest distance across 2.75 Å (Cl–Ca, the film's atom first); contacts within 1.17 times their covalent radii and 0.7 Å of both atoms' shortest: Cl–Ca 3.4 per nm² at 2.75 Å", "structure": {"cell_A": [[5.435, 0.0, 0.0], [0.0, 5.435, 0.0], [0.0, 0.0, 56.0]], "symbols": "N Ca Ge N N Ca Ge N N Ca Ge N N Ca Ge N N Ca Ge N N Ca Ge N N Ca Ge N N Ca Ge N N Ca Ge N N Ca Ge N N Ca Ge N Cl Nd O O Nd Cl Cl Nd O O Nd Cl Cl Nd O O Nd Cl Cl Nd O O Nd Cl Cl Nd O O Nd Cl Cl Nd O O Nd Cl", "substrate_atoms": 44, "positions_from_the_learned_potential_A": [[0.78, 1.96, 7.55], [2.79, 2.73, 7.93], [0.26, 0.45, 8.22], [4.09, 0.88, 9.02], [1.36, 4.58, 8.93], [0.1, 2.78, 9.87], [2.73, 5.41, 9.89], [3.63, 4.01, 10.71], [1.81, 1.28, 10.85], [5.41, 0.0, 11.67], [2.73, 2.69, 11.67], [1.35, 3.63, 12.52], [4.07, 1.78, 12.59], [2.72, 5.44, 13.43], [0.0, 2.72, 13.43], [0.93, 1.36, 14.32], [4.51, 4.08, 14.32], [2.72, 2.72, 15.2], [0.0, 5.44, 15.2], [4.08, 0.93, 16.08], [1.36, 4.51, 16.08], [0.0, 2.72, 16.97], [2.72, 5.44, 16.97], [3.65, 4.08, 17.85], [1.79, 1.36, 17.85], [0.0, 5.44, 18.73], [2.72, 2.72, 18.73], [1.36, 3.65, 19.62], [4.08, 1.79, 19.62], [2.72, 5.44, 20.5], [0.0, 2.72, 20.5], [0.92, 1.37, 21.41], [4.5, 4.08, 21.35], [2.73, 2.73, 22.29], [5.41, 5.43, 22.26], [4.04, 0.9, 23.12], [1.3, 4.52, 23.19], [0.06, 2.65, 24.06], [2.69, 5.42, 24.03], [3.59, 4.04, 24.88], [1.86, 1.39, 24.93], [5.42, 5.42, 25.91], [3.15, 2.45, 25.71], [4.63, 1.95, 26.48], [1.91, 4.61, 48.45], [4.62, 4.61, 46.94], [3.26, 0.53, 45.62], [3.26, 3.25, 45.62], [1.9, 4.61, 44.3], [4.62, 4.61, 42.85], [1.9, 4.6, 41.04], [4.62, 4.61, 39.64], [3.26, 0.53, 38.37], [3.26, 3.25, 38.37], [1.9, 4.61, 37.09], [4.62, 4.61, 35.7], [1.9, 4.6, 33.88], [4.62, 4.61, 32.44], [3.27, 0.53, 31.12], [3.27, 3.24, 31.11], [1.9, 4.6, 29.87], [4.64, 4.61, 28.42], [4.62, 1.89, 48.45], [1.9, 1.89, 46.94], [0.55, 3.25, 45.62], [0.55, 0.53, 45.62], [4.62, 1.89, 44.3], [1.9, 1.89, 42.85], [4.62, 1.89, 41.04], [1.9, 1.89, 39.64], [0.54, 3.25, 38.37], [0.54, 0.53, 38.37], [4.62, 1.89, 37.09], [1.9, 1.89, 35.7], [4.62, 1.89, 33.88], [1.9, 1.89, 32.43], [0.54, 3.24, 31.12], [0.54, 0.53, 31.12], [4.61, 1.89, 29.72], [1.86, 1.87, 28.38]], "relaxed_positions_A": [[0.78, 1.96, 7.55], [2.79, 2.73, 7.93], [0.26, 0.45, 8.22], [4.09, 0.88, 9.02], [1.36, 4.58, 8.93], [0.1, 2.78, 9.87], [2.73, 5.41, 9.89], [3.63, 4.01, 10.71], [1.81, 1.28, 10.85], [5.41, 0.0, 11.67], [2.73, 2.69, 11.67], [1.35, 3.63, 12.52], [4.07, 1.78, 12.59], [2.72, 5.44, 13.43], [0.0, 2.72, 13.43], [0.93, 1.36, 14.32], [4.51, 4.08, 14.32], [2.72, 2.72, 15.2], [0.0, 5.44, 15.2], [4.08, 0.93, 16.08], [1.36, 4.51, 16.08], [0.0, 2.72, 16.97], [2.72, 5.44, 16.97], [3.65, 4.08, 17.85], [1.79, 1.36, 17.85], [0.0, 5.44, 18.73], [2.72, 2.72, 18.73], [1.36, 3.65, 19.62], [4.08, 1.79, 19.62], [2.72, 5.44, 20.5], [0.0, 2.72, 20.5], [0.93, 1.37, 21.41], [4.5, 4.08, 21.36], [2.72, 2.73, 22.29], [5.42, 5.43, 22.27], [4.05, 0.91, 23.12], [1.31, 4.52, 23.2], [0.06, 2.66, 24.06], [2.7, 5.42, 24.04], [3.6, 4.06, 24.91], [1.86, 1.41, 24.93], [5.44, 5.44, 25.93], [3.15, 2.46, 25.72], [4.61, 1.95, 26.5], [1.89, 4.6, 48.28], [4.61, 4.61, 46.76], [3.25, 0.53, 45.44], [3.25, 3.25, 45.45], [1.88, 4.6, 44.13], [4.6, 4.6, 42.68], [1.88, 4.6, 40.86], [4.6, 4.6, 39.47], [3.24, 0.53, 38.19], [3.24, 3.24, 38.19], [1.88, 4.6, 36.92], [4.6, 4.6, 35.52], [1.88, 4.6, 33.71], [4.6, 4.6, 32.32], [3.25, 0.53, 31.05], [3.25, 3.24, 31.05], [1.88, 4.6, 29.85], [4.63, 4.61, 28.42], [4.61, 1.89, 48.28], [1.89, 1.89, 46.76], [0.53, 3.25, 45.44], [0.53, 0.53, 45.45], [4.6, 1.89, 44.13], [1.89, 1.89, 42.68], [4.6, 1.88, 40.86], [1.88, 1.89, 39.47], [0.52, 3.24, 38.19], [0.52, 0.53, 38.19], [4.6, 1.89, 36.92], [1.89, 1.89, 35.52], [4.6, 1.88, 33.71], [1.88, 1.88, 32.31], [0.52, 3.24, 31.05], [0.52, 0.53, 31.06], [4.6, 1.88, 29.71], [1.84, 1.86, 28.4]], "largest_force_eV_per_A": 0.017}, "notes_on_the_results": {"warnings": ["CaGeN₂'s bare levels, and so the dipole, are those of its partly filled plane, and may be far from a real surface's. So may the line-up, where the crystals hardly bond.", "In the slab of NdOCl, the elements' potentials have shifted from the bulk's by amounts that differ by 0.44 eV, and their mean places its edges."]}, "run_times": ["structure search with the learned potential PET-MAD and D3 (80 atoms): 118 s on 16 vCPUs (AMD EPYC).", "r²SCAN+rVV10 potentials and edges of a bulk crystal in our DFT code, 2 runs (6 to 8 atoms): 5 s each on 16 vCPUs (AMD EPYC).", "HSE06 band edges of a bulk crystal in our DFT code (8 atoms): 9 s on 16 vCPUs (Intel Xeon).", "HSE06 band edges of a bulk crystal in our DFT code (6 atoms): 30 s on 16 vCPUs (Intel Xeon).", "r²SCAN+rVV10 relaxation of a slab in our DFT code, 3 runs (36 to 80 atoms): 57 to 267 s each on 16 vCPUs (AMD EPYC, Intel Xeon).", "r²SCAN+rVV10 single point of a slab in our DFT code, 3 runs (36 to 80 atoms): 28 to 57 s each on 16 vCPUs (AMD EPYC, Intel Xeon)."]}